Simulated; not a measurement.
{"series": "The 180° wall on (10-10), the zigzag inversion boundary IDB*, in AlN, with a vacancy of N, with a charge of +1, at (0.667, 0.333, 0) of the non-polar parent's cell", "what_changes": "the biaxial strain", "about": "These values are gathered from the members' own records, and the series may have further members that aren't given here. A pair of members is compared in the methods that have both. The methods disagree on it if two put it in opposite orders, each by more than any stated margin, and it's otherwise too close to tell if one is within that margin. Signs are counted likewise. A percentage is null where the mean size is within the margin. Agreement between methods doesn't show that they're right.", "quantities": [{"quantity": "the defect's binding energy to the wall, in eV", "methods_and_checks": ["Plane-wave PAW DFT at 0 K in the DFT code. The structures are r²SCAN+rVV10's, and the other methods are single points on those, scaled to their own lattices. No measured binding energy was found. In cells of 1.5 to 2.25 times the area, those of 54 cases in wurtzites changed on average by 7% of their mean size (one more took another form), three in PbTiO₃ by 27% and nine in HfO₂ by 23%."], "members": [{"member": "−2%", "r²SCAN+rVV10": 0.274, "r²SCAN": 0.266, "PBEsol": 0.244, "LDA": 0.255, "HSE06": 0.257}, {"member": "0%", "r²SCAN+rVV10": 0.226, "r²SCAN": 0.22, "PBEsol": 0.201, "LDA": 0.21, "HSE06": 0.212}, {"member": "+2%", "r²SCAN+rVV10": 0.189, "r²SCAN": 0.186, "PBEsol": 0.168, "LDA": 0.175, "HSE06": 0.177}, {"member": "+4%", "r²SCAN+rVV10": 0.158, "r²SCAN": 0.156, "PBEsol": 0.138, "LDA": 0.144, "HSE06": 0.147}], "agreement": {"margin": 0.02, "all methods": {"on_each_member's_sign": {"agree": 4, "disagree": 0}, "on_each_pair's_order": {"agree": 6, "disagree": 0}}, "r²SCAN against r²SCAN+rVV10": {"on_each_member's_sign": {"agree": 4, "disagree": 0}, "on_each_pair's_order": {"agree": 6, "disagree": 0}, "mean_difference": -0.00475, "mean_absolute_difference_as_percent_of_the_mean_size": 2.2, "mean_absolute_difference_in_changes_between_members_as_percent_of_their_mean_size": 5.5}, "PBEsol against r²SCAN+rVV10": {"on_each_member's_sign": {"agree": 4, "disagree": 0}, "on_each_pair's_order": {"agree": 6, "disagree": 0}, "mean_difference": -0.024, "mean_absolute_difference_as_percent_of_the_mean_size": 11.3, "mean_absolute_difference_in_changes_between_members_as_percent_of_their_mean_size": 8.8}, "LDA against r²SCAN+rVV10": {"on_each_member's_sign": {"agree": 4, "disagree": 0}, "on_each_pair's_order": {"agree": 6, "disagree": 0}, "mean_difference": -0.0158, "mean_absolute_difference_as_percent_of_the_mean_size": 7.4, "mean_absolute_difference_in_changes_between_members_as_percent_of_their_mean_size": 4.4}, "HSE06 against r²SCAN+rVV10": {"on_each_member's_sign": {"agree": 4, "disagree": 0}, "on_each_pair's_order": {"agree": 6, "disagree": 0}, "mean_difference": -0.0135, "mean_absolute_difference_as_percent_of_the_mean_size": 6.4, "mean_absolute_difference_in_changes_between_members_as_percent_of_their_mean_size": 5.2}}}, {"quantity": "the barrier of the step through the defect, as the mean of its two directions, less the clean wall's, in eV", "methods_and_checks": ["Plane-wave PAW DFT at 0 K in the DFT code. The structures are r²SCAN+rVV10's, and the other methods are single points on those, scaled to their own lattices. These barriers are for a periodic cell, and none has been checked against a measurement. In AlN eight defects' effects on one changed by 100% of their mean size, on average, in a cell of twice the area. The wall was held flat, so that all the rows of atoms in one plane reverse together. A wall that moves row by row meets lower barriers."], "members": [{"member": "−2%", "r²SCAN+rVV10": -0.407, "r²SCAN": -0.399, "PBEsol": -0.395, "LDA": -0.41, "HSE06": -0.386}, {"member": "0%", "r²SCAN+rVV10": -0.309, "r²SCAN": -0.303, "PBEsol": -0.297, "LDA": -0.306, "HSE06": -0.288}, {"member": "+2%", "r²SCAN+rVV10": -0.235, "r²SCAN": -0.23, "PBEsol": -0.223, "LDA": -0.229, "HSE06": -0.215}, {"member": "+4%", "r²SCAN+rVV10": -0.177, "r²SCAN": -0.173, "PBEsol": -0.165, "LDA": -0.169, "HSE06": -0.159}], "agreement": {"margin": 0.02, "all methods": {"on_each_member's_sign": {"agree": 4, "disagree": 0}, "on_each_pair's_order": {"agree": 6, "disagree": 0}}, "r²SCAN against r²SCAN+rVV10": {"on_each_member's_sign": {"agree": 4, "disagree": 0}, "on_each_pair's_order": {"agree": 6, "disagree": 0}, "mean_difference": 0.00575, "mean_absolute_difference_as_percent_of_the_mean_size": 2.0, "mean_absolute_difference_in_changes_between_members_as_percent_of_their_mean_size": 1.7}, "PBEsol against r²SCAN+rVV10": {"on_each_member's_sign": {"agree": 4, "disagree": 0}, "on_each_pair's_order": {"agree": 6, "disagree": 0}, "mean_difference": 0.012, "mean_absolute_difference_as_percent_of_the_mean_size": 4.3, "mean_absolute_difference_in_changes_between_members_as_percent_of_their_mean_size": 0.0}, "LDA against r²SCAN+rVV10": {"on_each_member's_sign": {"agree": 4, "disagree": 0}, "on_each_pair's_order": {"agree": 6, "disagree": 0}, "mean_difference": 0.0035, "mean_absolute_difference_as_percent_of_the_mean_size": 1.8, "mean_absolute_difference_in_changes_between_members_as_percent_of_their_mean_size": 4.7}, "HSE06 against r²SCAN+rVV10": {"on_each_member's_sign": {"agree": 4, "disagree": 0}, "on_each_pair's_order": {"agree": 6, "disagree": 0}, "mean_difference": 0.02, "mean_absolute_difference_as_percent_of_the_mean_size": 7.1, "mean_absolute_difference_in_changes_between_members_as_percent_of_their_mean_size": 1.3}}}, {"quantity": "the highest climb to pass the defect, in the harder direction, less the clean wall's barrier, in eV", "methods_and_checks": ["Plane-wave PAW DFT at 0 K in the DFT code. The structures are r²SCAN+rVV10's, and the other methods are single points on those, scaled to their own lattices. These barriers are for a periodic cell, and none has been checked against a measurement. In AlN eight defects' effects on one changed by 100% of their mean size, on average, in a cell of twice the area. The wall was held flat, so that all the rows of atoms in one plane reverse together. A wall that moves row by row meets lower barriers."], "members": [{"member": "−2%", "r²SCAN+rVV10": 0.298, "r²SCAN": 0.291, "PBEsol": 0.268, "LDA": 0.277, "HSE06": 0.28}, {"member": "0%", "r²SCAN+rVV10": 0.25, "r²SCAN": 0.245, "PBEsol": 0.224, "LDA": 0.232, "HSE06": 0.235}, {"member": "+2%", "r²SCAN+rVV10": 0.21, "r²SCAN": 0.207, "PBEsol": 0.187, "LDA": 0.194, "HSE06": 0.197}, {"member": "+4%", "r²SCAN+rVV10": 0.173, "r²SCAN": 0.173, "PBEsol": 0.152, "LDA": 0.157, "HSE06": 0.163}], "agreement": {"margin": 0.02, "all methods": {"on_each_member's_sign": {"agree": 4, "disagree": 0}, "on_each_pair's_order": {"agree": 6, "disagree": 0}}, "r²SCAN against r²SCAN+rVV10": {"on_each_member's_sign": {"agree": 4, "disagree": 0}, "on_each_pair's_order": {"agree": 6, "disagree": 0}, "mean_difference": -0.00375, "mean_absolute_difference_as_percent_of_the_mean_size": 1.6, "mean_absolute_difference_in_changes_between_members_as_percent_of_their_mean_size": 5.5}, "PBEsol against r²SCAN+rVV10": {"on_each_member's_sign": {"agree": 4, "disagree": 0}, "on_each_pair's_order": {"agree": 6, "disagree": 0}, "mean_difference": -0.025, "mean_absolute_difference_as_percent_of_the_mean_size": 10.7, "mean_absolute_difference_in_changes_between_members_as_percent_of_their_mean_size": 7.2}, "LDA against r²SCAN+rVV10": {"on_each_member's_sign": {"agree": 4, "disagree": 0}, "on_each_pair's_order": {"agree": 6, "disagree": 0}, "mean_difference": -0.0177, "mean_absolute_difference_as_percent_of_the_mean_size": 7.6, "mean_absolute_difference_in_changes_between_members_as_percent_of_their_mean_size": 4.1}, "HSE06 against r²SCAN+rVV10": {"on_each_member's_sign": {"agree": 4, "disagree": 0}, "on_each_pair's_order": {"agree": 6, "disagree": 0}, "mean_difference": -0.014, "mean_absolute_difference_as_percent_of_the_mean_size": 6.0, "mean_absolute_difference_in_changes_between_members_as_percent_of_their_mean_size": 6.3}}}]}